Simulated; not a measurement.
{"formula": "AgSO4", "space_group": "Pnma", "property": "magnetic ground state among collinear orders", "method": {"name": "r²SCAN", "program": "dft", "known_error": "On insulators without a U in our tests, it told rightly whether a magnet has a net moment or is an antiferromagnet in 124 of 135, missed measured ordered moments by 0.4 μB on average, and gave an order to 9 of 22 that really have none. Its competing phases and elements may have used any of our builds. Put on one zero, their energies agreed within 0.13 meV per atom in nine of ten, but about one magnetic run in fifty ended in another state."}, "notes": ["The moments are spins alone, and a site's is that within a sphere whose radius is about 0.4 of its atom's shortest bond.", "A label such as O3 counts that element's sites, in the structure's order."], "caution": "Some of these results are doubtful; see the notes after them.", "values": {"magnetic_order": "antiferromagnetic", "kind_of_order_is_decided_in_this_method": true, "net_moment_μB_per_formula_unit": 0.0, "site_moments_μB": {"Ag": [0.4, -0.4], "O3": [0.03, -0.03]}, "list_of_orders": [{"order": "the ground state's order (spins opposed in all of the Ag–Ag pairs at 3.67 Å, none at 5.04 Å and none at 5.10 Å)", "energy_meV_per_magnetic_atom": -39}, {"order": "spins opposed in all of the Ag–Ag pairs at 3.67 Å, half at 5.04 Å and all at 5.10 Å", "energy_meV_per_magnetic_atom": -34}, {"order": "spins opposed in all of the Ag–Ag pairs at 3.67 Å, half at 5.04 Å and none at 5.10 Å", "energy_meV_per_magnetic_atom": -32}, {"order": "spins opposed in all of the Ag–Ag pairs at 3.67 Å, all at 5.04 Å and none at 5.10 Å", "energy_meV_per_magnetic_atom": -24}, {"order": "no moments", "energy_meV_per_magnetic_atom": 0}]}, "structure": {"cell": {"a": 8.721, "b": 7.282, "c": 5.097}, "sites": [["Ag", "4a", 0, 0, 0], ["S", "4c", 0.189, 0.25, 0.461], ["O", "4c", 0.142, 0.25, 0.7343], ["O", "4c", 0.3654, 0.25, 0.4435], ["O", "8d", 0.1411, 0.0796, 0.3286]], "relaxed_in": "r²SCAN", "starting_structure": "a guess, made by putting other elements into another crystal's structure, and relaxing or resizing it with learned potentials"}, "ground_state": {"method": "r²SCAN", "program": "dft", "energy_above_hull_meV_per_atom": 0}, "notes_on_the_results": {"notes": ["By their coarse meshes of k-points, the list's energies can be several meV off.", "Spins are opposed in all of the Ag–Ag pairs at 3.64 Å and in none at 5.05 Å. The spins form alternating (010) layers, 3.6 Å apart.", "This is the lowest state found from 18 collinear starts. The list's distances and energies, per Ag, are from rougher runs with fewer k-points, on the structure relaxed from parallel spins. With the two compared states relaxed and with the full k-points, this state lies 44 meV per Ag below the state without moments. The list leaves out further states, from −11.3 up. In the list, the state at 0 is a metal.", "Without a U, the gap in r²SCAN of a compound with moments on an open d shell can be several times too narrow."]}}